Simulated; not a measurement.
{"series": "Adsorption of oxidants on fluorinated monoclinic HfO₂(-111), with 18.3 F per nm²", "what_changes": "the oxidant", "about": "These values are gathered from the members' own records, and the series may have further members that aren't given here. A pair of members is compared in the methods that have both. The methods disagree on it if two put it in opposite orders, each by more than any stated margin, and it's otherwise too close to tell if one is within that margin. Signs are counted likewise. A percentage is null where the mean size is within the margin. Agreement between methods doesn't show that they're right.", "quantities": [{"quantity": "adsorption energy, in eV", "methods_and_checks": ["Plane-wave PAW DFT, with one adsorbate in a periodic slab's cell. A learned potential proposed the poses, r²SCAN+rVV10 relaxed the best, and the other functionals took its lowest structure, which they relaxed again on metals and left as it was elsewhere, so another form may be lower in them. Each value is for the lowest structure found in which the adsorbate stays whole, counted from the clean slab and the free adsorbate, and is negative for binding. A member that reacted in every start, or in effect in its lowest structure, is missing. Reactions weren't searched for and no barrier was calculated, so a member with no remark on a lower product may be only metastable too. Members can also differ in their cell, as each one's coverage shows, and unlike surfaces in their slab's thickness and in how fully they're ended."], "members": [{"member": "H2O", "note": "0.8 per nm²; O bonded to the surface's Hf at 2.27 Å, hydrogen-bonded, with 1 Hf–F bond of the slab opened; counted from a metastable form of the clean slab; its class is unchecked against measurements", "r²SCAN+rVV10": -1.18, "rev-vdW-DF2": -0.97, "RPBE-D3": -0.72, "HSE06-D3": -1.12, "ωB97M-V": -1.15}, {"member": "H2O2", "note": "0.8 per nm²; O bonded to the surface's Hf at 2.33 Å, hydrogen-bonded, with 1 Hf–F bond of the slab opened; counted from a metastable form of the clean slab; its class is unchecked against measurements", "r²SCAN+rVV10": -1.12, "rev-vdW-DF2": -0.88, "RPBE-D3": -0.59, "HSE06-D3": -0.98, "ωB97M-V": -1.05}, {"member": "O2", "note": "0.8 per nm²; no bond to the surface; counted from a metastable form of the clean slab; its class is unchecked against measurements", "r²SCAN+rVV10": -0.18, "rev-vdW-DF2": -0.1, "RPBE-D3": -0.05, "HSE06-D3": -0.11, "ωB97M-V": -0.17}, {"member": "O3", "note": "0.8 per nm²; O bonded to the surface's Hf at 2.60 Å; counted from a metastable form of the clean slab; its class is unchecked against measurements", "r²SCAN+rVV10": -0.52, "rev-vdW-DF2": -0.3, "RPBE-D3": -0.03, "HSE06-D3": -0.3, "ωB97M-V": -0.46}, {"member": "N2O", "note": "0.8 per nm²; O bonded to the surface's Hf at 2.70 Å; counted from a metastable form of the clean slab; its class is unchecked against measurements", "r²SCAN+rVV10": -0.38, "rev-vdW-DF2": -0.21, "RPBE-D3": -0.05, "HSE06-D3": -0.31, "ωB97M-V": -0.44}, {"member": "CO2", "note": "0.8 per nm²; O bonded to the surface's Hf at 2.63 Å; counted from a metastable form of the clean slab; its class is unchecked against measurements", "r²SCAN+rVV10": -0.37, "rev-vdW-DF2": -0.2, "RPBE-D3": -0.02, "HSE06-D3": -0.3, "ωB97M-V": -0.39}], "agreement": {"margin": 0.05, "all methods": {"on_each_member's_sign": {"agree": 2, "disagree": 0, "too_close_to_tell": 4}, "on_each_pair's_order": {"agree": 9, "disagree": 0, "too_close_to_tell": 6}}, "rev-vdW-DF2 against r²SCAN+rVV10": {"on_each_member's_sign": {"agree": 6, "disagree": 0}, "on_each_pair's_order": {"agree": 14, "disagree": 0, "too_close_to_tell": 1}, "mean_difference": 0.182, "mean_absolute_difference_as_percent_of_the_mean_size": 29.1, "mean_absolute_difference_in_changes_between_members_as_percent_of_their_mean_size": 13.4}, "RPBE-D3 against r²SCAN+rVV10": {"on_each_member's_sign": {"agree": 2, "disagree": 0, "too_close_to_tell": 4}, "on_each_pair's_order": {"agree": 9, "disagree": 0, "too_close_to_tell": 6}, "mean_difference": 0.382, "mean_absolute_difference_as_percent_of_the_mean_size": 61.1, "mean_absolute_difference_in_changes_between_members_as_percent_of_their_mean_size": 35.0}, "HSE06-D3 against r²SCAN+rVV10": {"on_each_member's_sign": {"agree": 6, "disagree": 0}, "on_each_pair's_order": {"agree": 12, "disagree": 0, "too_close_to_tell": 3}, "mean_difference": 0.105, "mean_absolute_difference_as_percent_of_the_mean_size": 16.8, "mean_absolute_difference_in_changes_between_members_as_percent_of_their_mean_size": 13.7}, "ωB97M-V against r²SCAN+rVV10": {"on_each_member's_sign": {"agree": 6, "disagree": 0}, "on_each_pair's_order": {"agree": 13, "disagree": 0, "too_close_to_tell": 2}, "mean_difference": 0.015, "mean_absolute_difference_as_percent_of_the_mean_size": 6.7, "mean_absolute_difference_in_changes_between_members_as_percent_of_their_mean_size": 12.3}}}]}